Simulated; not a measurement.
{"formula": "LuTeCl", "space_group": "Pmmn", "property": "orbital make-up of the electronic states", "method": {"name": "r²SCAN+rVV10, with Löwdin's projections of the states", "program": "our DFT code", "known_error": "In our tests on 61 crystals, our DFT code and VASP agreed within 0.05 eV on a centre and 1 point on a share nine times in ten, but another choice of orbitals often changes a share by 10 to 60% of itself, and typically moves a centre by 0.1 eV, or by 0.3 for an early metal's d and 0.7 for a metal's p."}, "notes": ["Our DFT code projects the states on free atoms' orbitals, made orthogonal by Löwdin's method, and our own script averages over energy, so counts and shares are approximate.", "A shell's centre is the mean energy of the middle 80% of its filled states, over all its element's atoms, and its marks are the means around their 10% and 90% points. Its count includes its share of the bonds, so a formally empty shell has one too.", "Energies are from the valence-band top, and states are counted down to −12 eV, or −17 for Lu 5d, Te 5s, Te 5p and Cl 3p. A shell may have gaps between its marks, so its centre is a mean and needn't be a level. Weight in a distant band can pull a mark far out, and the centre too.", "The shares of the highest filled and the lowest empty state are means over any states that are degenerate with them. Those within 0.3 eV can differ, since a flatter band nearby can outweigh that state.", "The rest of the states lies in shells that aren't named, such as most elements' outer s, or in no orbital, as between the atoms. Most metals' empty p shells aren't projected on, so their neighbours' counts and shares take in part of that weight.", "The d shell of Lu is wide enough to take in part of the neighbours' states, so its weight in the filled states can be too high.", "r²SCAN puts Lu's filled 4f levels too high, so their centre is too shallow.", "These states are calculated without spin–orbit coupling, which would split Lu 4f and Te 5p.", "The remaining notes are on the crystal's structure and ground state.", "The gap in r²SCAN+rVV10 is typically 20 to 30% too narrow, by our tests."], "values": {"filled_shells": {"Lu 5d": {"electrons_per_atom": 1.9, "centre_eV": null, "lower_mark_eV": null, "upper_mark_eV": -1.5}, "Lu 4f": {"electrons_per_atom": 14.0, "centre_eV": -5.4, "lower_mark_eV": -5.5, "upper_mark_eV": -5.3}, "Te 5s": {"electrons_per_atom": 1.7, "centre_eV": -10.81, "lower_mark_eV": -11.3, "upper_mark_eV": -9.5}, "Te 5p": {"electrons_per_atom": 4.6, "centre_eV": -2.24, "lower_mark_eV": -4.1, "upper_mark_eV": -1.1}, "Cl 3p": {"electrons_per_atom": 5.4, "centre_eV": -4.43, "lower_mark_eV": -5.4, "upper_mark_eV": -3.1}}, "shares_within_0.3_eV_of_the_valence_band_top_percent": {"Te 5p": 80, "Lu 5d": 13, "Cl 3p": 5, "Lu 4f": 1, "the rest": 1}, "shares_within_0.3_eV_of_the_conduction_band_bottom_percent": {"Lu 5d": 83, "Te 5p": 7, "Cl 3p": 4, "the rest": 5}, "shares_of_the_highest_filled_state_percent": {"Te 5p": 83, "Lu 5d": 10, "Cl 3p": 5, "Lu 4f": 1, "the rest": 1}, "shares_of_the_lowest_empty_state_percent": {"Lu 5d": 84, "Te 5p": 8, "Cl 3p": 3, "the rest": 4}}, "structure": {"origin_choice": 2, "cell": {"a": 4.04, "b": 5.956, "c": 7.769}, "sites": [["Lu", "2a", 0.25, 0.25, 0.1518], ["Te", "2b", 0.25, 0.75, 0.1373], ["Cl", "2b", 0.25, 0.75, 0.6363]], "relaxed_in": "r²SCAN+rVV10", "starting_structure": "a guess, made by putting other elements into a structure that a learned potential had relaxed, and scaling its cell"}, "ground_state": {"method": "r²SCAN+rVV10", "program": "our DFT code", "energy_above_hull_meV_per_atom": 40, "magnetic_order": "none"}, "notes_on_the_results": {"notes": ["Part of Lu 5d lies far down, among the s bands, which pull its lower mark down to −12.4 eV, and can pull its centre too, which comes out at −4.23 eV, so neither is given as a value."]}, "run_times": {"this_property": ["Our DFT code, r²SCAN+rVV10 single point with density of states (6 atoms, 120 k-points, 980-point k-mesh for the density of states): 12 s on 16 vCPUs (Intel Xeon)."]}}